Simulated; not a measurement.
{"series": "Paramagnetic interstitials in germanium, at the charge +2", "what_changes": "what is there (a small v is a vacancy)", "about": "These values are gathered from the members' own records, and the series may have further members that aren't given here. A pair of members is compared in the methods that have both. The methods disagree on it if two put it in opposite orders, each by more than any stated margin, and it's otherwise too close to tell if one is within that margin. Signs are counted likewise. A percentage is null where the mean size is within the margin. Agreement between methods doesn't show that they're right.", "quantities": [{"quantity": "the principal hyperfine coupling of ⁷³Ge, for the shell and along the axis where it's largest in HSE06, in MHz", "methods_and_checks": ["These are calculated by DFT in VASP, in HSE06, a dielectric-dependent PBE0, r²SCAN and PBEsol, all at HSE06's static structure, with no spin–orbit coupling. Even in the hybrids, a small isotropic part can be off by tens of per cent or more for that reason, as each record's tests on radicals show. Each cell has one k-point. For the same spin density a coupling goes as 1/S. Against measured couplings, HSE06's median error in size was 7% for nuclei other than transition-metal guests' own, which passed our check, and 39% for those, which missed it: d³ and d⁵ ions were too small, and the d⁷ and d⁸ ions of Co, Ni and Cu too large."], "members": [{"member": "Mn_i, S = 5/2", "HSE06": -3.24, "DD-PBE0": -3.37, "r²SCAN": -3.68, "PBEsol": -3.42}, {"member": "Ti_i, S = 1", "note": "the PAW file's error in its metal's a is large", "HSE06": 7.92, "DD-PBE0": 3.99, "r²SCAN": 6.41, "PBEsol": 0.78}, {"member": "V_i, S = 3/2", "HSE06": 5.39, "DD-PBE0": 4.46, "r²SCAN": 5.2, "PBEsol": 3.59}], "agreement": {"margin": 1.0, "all methods": {"on_each_member's_sign": {"agree": 2, "disagree": 0, "too_close_to_tell": 1}, "on_each_pair's_order": {"agree": 2, "disagree": 1}}, "DD-PBE0 against HSE06": {"on_each_member's_sign": {"agree": 3, "disagree": 0}, "on_each_pair's_order": {"agree": 2, "disagree": 0, "too_close_to_tell": 1}, "mean_difference": -1.66, "mean_absolute_difference_as_percent_of_the_mean_size": 30.2, "mean_absolute_difference_in_changes_between_members_as_percent_of_their_mean_size": 34.1}, "r²SCAN against HSE06": {"on_each_member's_sign": {"agree": 3, "disagree": 0}, "on_each_pair's_order": {"agree": 3, "disagree": 0}, "mean_difference": -0.713, "mean_absolute_difference_as_percent_of_the_mean_size": 12.9, "mean_absolute_difference_in_changes_between_members_as_percent_of_their_mean_size": 11.8}, "PBEsol against HSE06": {"on_each_member's_sign": {"agree": 2, "disagree": 0, "too_close_to_tell": 1}, "on_each_pair's_order": {"agree": 2, "disagree": 1}, "mean_difference": -3.04, "mean_absolute_difference_as_percent_of_the_mean_size": 55.1, "mean_absolute_difference_in_changes_between_members_as_percent_of_their_mean_size": 62.4}}}]}